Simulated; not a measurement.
{"formula": "MnAs4S7", "space_group": "C2/m", "property": "magnetic ground state among collinear orders", "method": {"name": "r²SCAN+rVV10", "program": "dft", "known_error": "On insulators without a U in our tests, it told rightly whether a magnet has a net moment or is an antiferromagnet in 124 of 135, missed measured ordered moments by 0.4 μB on average, and gave an order to 9 of 22 that really have none. Its competing phases and elements may have used any of our builds. Put on one zero, their energies agreed within 0.13 meV per atom in nine of ten, but about one magnetic run in fifty ended in another state."}, "notes": ["The moments are spins alone, and a site's is that within a sphere whose radius is about 0.4 of its atom's shortest bond.", "Without a U, the gap in r²SCAN+rVV10 of a compound with moments on an open d shell can be several times too narrow."], "caution": "Some of these results are doubtful; see the notes after them.", "structure": {"cell": {"a": 12.317, "b": 3.622, "c": 11.679, "beta": 106.3}, "sites": [["Mn", "2a", 0, 0, 0], ["As", "4i", 0.1268, 0, 0.4483], ["As", "4i", 0.337, 0, 0.1481], ["S", "2d", 0, 0.5, 0.5], ["S", "4i", 0.0285, 0, 0.7968], ["S", "4i", 0.2638, 0, 0.6305], ["S", "4i", 0.348, 0, 0.9562]], "relaxed_in": "r²SCAN+rVV10", "starting_structure": "a guess, made by putting other elements into another crystal's structure, and relaxing or resizing it with learned potentials"}, "values": {"magnetic_order": "antiferromagnetic", "kind_of_order_is_decided_in_this_method": true, "net_moment_μB_per_formula_unit": 0.0, "site_moments_μB": {"Mn": [4.23, -4.23]}, "list_of_orders": [{"order": "the ground state's order (spins opposed in none of the Mn–Mn pairs at 3.62 Å, all at 6.42 Å and all at 11.69 Å)", "energy_meV_per_magnetic_atom": -16.6}, {"order": "spins opposed in none of the Mn–Mn pairs at 3.62 Å, all at 6.42 Å and none at 11.69 Å", "energy_meV_per_magnetic_atom": -16.4}, {"order": "spins opposed in all of the Mn–Mn pairs at 3.62 Å, half at 6.42 Å and all at 11.69 Å", "energy_meV_per_magnetic_atom": -14.8}, {"order": "spins opposed in all of the Mn–Mn pairs at 3.62 Å, half at 6.42 Å and none at 11.69 Å", "energy_meV_per_magnetic_atom": -14.7}, {"order": "parallel spins", "energy_meV_per_magnetic_atom": 0}]}, "ground_state": {"method": "r²SCAN+rVV10", "program": "dft", "energy_above_hull_meV_per_atom": 66}, "notes_on_the_results": {"notes": ["By their coarse meshes of k-points, the list's energies can be several meV off.", "Spins are parallel out to 3.62 Å, and opposed in all of the Mn–Mn pairs at 6.42 Å and in none at 7.24 Å.", "This is the lowest state found from seven collinear starts. The list's distances and energies, per Mn, are from rougher runs with fewer k-points, on the structure relaxed from parallel spins. With the two compared states relaxed and with the full k-points, this state lies 17.7 meV per Mn below parallel spins. The list leaves out further states, from −7.7 up."]}}